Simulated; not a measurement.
{"material": "Fm-3m MgO(100) on P6₃mc AlN(10-10)", "family": "junctions of semiconductors and insulators", "design": {"substrate": "AlN", "film": "MgO", "fit": 1}, "method": "One abrupt interface between two stoichiometric slabs in vacuum, at 0 K, with the film strained to the substrate. Indices are on the axes of each space group's standard setting. Each crystal was relaxed beforehand in r²SCAN+rVV10 in VASP. The learned potential PET-MAD ranked its faces and endings, and with D3 chose the arrangement, and but for magnetic metals and some other magnets set the film's thinning and inner displacements and each slab's far face, which DFT holds as they are. r²SCAN+rVV10 in our DFT code (PAW, 480 eV, dipole correction) relaxed up to 6 Å on each side of the interface, and the same atoms of each slab alone, for up to three pairs of endings. The values are those of the pair with the highest work of separation less the cost of its two cuts, which is the potential's less what the bare slabs gain in DFT. Band edges are those of the unstrained bulk crystals in HSE06, plus any spin–orbit shift from r²SCAN in VASP, lined up by the atoms' potentials in each slab's middle, and followed to the interface along any field there.", "check_against_measurements": {"summary": "The valence offsets were compared with published measurements on 103 pairs, whatever face was measured, and the conduction offsets on 40, many of them derived from measured gaps. They were 0.91 and 0.93 eV off (root mean square). Half of the valence offsets were within 0.38 eV, but 19 missed by over 1 eV, and the worst by 3.9 eV. Sorted afterwards, those with a face that is said to be made neutral by a partly filled plane, or with a warning of a field, did no better than predicting no change, and those with a gap of over 6 eV were about 1.2 eV off. The work and the dipole are unchecked. About a fifth of the library was added after this comparison: most of its magnets, ordered alloys and semimetals, every crystal of over 24 atoms, and those with Pr, Nd or a noble gas.", "properties": {"valence offset": {"bar": "missed, with a mean error in a change of 0.92 eV, against a bar of 0.35 and 1.76 for predicting no change", "least_change_taken_as_resolved": "0.95 eV"}, "conduction offset": {"bar": "missed, with a mean error in a change of 0.70 eV, against a bar of 0.35 and 1.42 for predicting no change", "least_change_taken_as_resolved": "0.95 eV"}}}, "known_limit": "Our DFT code often warns that a k-mesh, which is shifted off Γ, lacks the crystal's symmetry. For 107 bulk crystals with that warning, the HSE06 gaps were within 0.1 eV of VASP's. Its effect on the slabs is untested.", "warnings": ["Nothing tests how far the two crystals would react in time, or whether this interface could be grown. Other faces, endings or oxygen contents can give very different values."], "caution": "Some of these results are doubtful; see the notes after them.", "substrate": {"formula": "AlN", "space_group": "P6_3mc", "lattice_lengths_A": [3.102, 3.102, 4.972], "face": "(10-10)", "cells_in_the_ending": 1, "outer_planes_before_relaxing": "AlN, AlN at 0.9 Å, AlN at 2.7 Å", "on_the_relaxed_bare_face": "each element's outermost atom lies at a depth of 0.0 Å for N and 0.2 Å for Al", "hse06_gap_eV": 5.64, "r2scan_rvv10_gap_without_spin_orbit_coupling_eV": 4.88, "spin_orbit_coupling_included": false, "bare_ionisation_energy_eV": 6.85, "bare_electron_affinity_eV": 1.21}, "film": {"formula": "MgO", "space_group": "Fm-3m", "lattice_lengths_A": [4.185, 4.185, 4.185], "face": "(100)", "cells_in_the_ending": 1, "outer_planes_before_relaxing": "MgO, MgO at 2.1 Å", "on_the_relaxed_bare_face": "each element's outermost atom lies at a depth of 0.0 Å for O and 0.0 Å for Mg", "note": "The lattice lengths are the unstrained crystal's, and the bare levels the strained film's.", "hse06_gap_eV": 6.69, "r2scan_rvv10_gap_without_spin_orbit_coupling_eV": 5.78, "spin_orbit_coupling_included": false, "bare_ionisation_energy_eV": 6.41, "bare_electron_affinity_eV": -0.29}, "fit": "5 cells of MgO(100) on 3 of AlN(10-10), with [011] along [1-210], in 46.3 Å² and 174 atoms; the film is strained by +4.8% and +0.8% in the plane and −1.3% along its normal", "values": {"valence_offset_eV": -1.1, "conduction_offset_eV": -0.05, "work_of_separation_J_per_m2": 1.39, "shortest_distance_across_A": 1.83, "interface_dipole_eV": -1.55, "alignment": "between types I and II, as the two conduction edges are nearly level"}, "standard_errors": {}, "definitions": {"valence_offset_eV": "The film's valence edge less the substrate's.", "conduction_offset_eV": "The film's conduction edge less the substrate's.", "work_of_separation_J_per_m2": "The energy to part the interface into two relaxed slabs, with the film still strained.", "shortest_distance_across_A": "The shortest distance between an atom of the substrate and one of the film.", "interface_dipole_eV": "How far joining raises the film's levels against the substrate's, from where a common vacuum level puts them."}, "search": ["the learned potential PET-MAD, with D3's dispersion, relaxed 32 placings, and has a work of separation of 1.54 J/m² for this one", "AlN ends, before relaxing and in one cell of its face, in AlN, AlN at 0.9 Å, AlN at 2.7 Å", "MgO ends, before relaxing and in one cell of its face, in MgO, MgO at 2.1 Å"], "other_endings": [], "bonding": "shortest distance across 1.83 Å (O–Al, the film's atom first); contacts within 1.17 times their covalent radii and 0.7 Å of both atoms' shortest: O–Al 4.3 per nm² at 1.83–1.91 Å, Mg–N 6.5 per nm² at 2.11–2.28 Å, Mg–Al 2.2 per nm² at 3.03 Å", "structure": {"cell_A": [[3.102, 0.0, 0.0], [0.0, 14.915, 0.0], [0.0, 0.0, 50.4]], "symbols": "Al N Al N Al N Al N Al N Al N Al N Al N Al N Al N Al N Al N Al N Al N Al N Al N Al N Al N Al N Al N Al N Al N Al N Al N Al N Al N Al N Al N Al N Al N Al N Al N Al N Al N Al N Al N Al N Al N Al N Al N Al N Al N Mg O Mg O Mg O Mg O Mg O Mg O Mg O Mg O Mg O Mg O Mg O Mg O Mg O Mg O Mg O Mg O Mg O Mg O Mg O Mg O Mg O Mg O Mg O Mg O Mg O Mg O Mg O Mg O Mg O Mg O Mg O Mg O Mg O Mg O Mg O Mg O Mg O Mg O Mg O Mg O Mg O Mg O Mg O Mg O Mg O", "substrate_atoms": 84, "positions_from_the_learned_potential_A": [[3.1, 4.84, 7.49], [3.1, 3.09, 7.29], [1.55, 2.5, 8.06], [1.55, 0.6, 8.12], [1.55, 4.95, 9.97], [1.55, 3.06, 9.93], [3.1, 2.49, 10.81], [3.1, 0.59, 10.82], [3.1, 4.96, 12.61], [3.1, 3.07, 12.61], [1.55, 2.48, 13.51], [1.55, 0.58, 13.51], [1.55, 4.96, 15.3], [1.55, 3.07, 15.3], [0.0, 2.48, 16.19], [0.0, 0.58, 16.19], [3.1, 4.96, 17.99], [3.1, 3.07, 17.99], [1.55, 2.48, 18.88], [1.55, 0.58, 18.88], [1.55, 4.96, 20.69], [1.58, 3.06, 20.71], [0.04, 2.51, 21.63], [3.09, 0.6, 21.57], [3.07, 5.01, 23.48], [0.14, 3.06, 23.52], [1.73, 2.3, 24.3], [1.5, 0.47, 24.2], [3.1, 9.81, 7.49], [3.1, 8.06, 7.29], [1.55, 7.48, 8.06], [1.55, 5.58, 8.12], [1.55, 9.92, 9.97], [1.55, 8.04, 9.93], [3.1, 7.46, 10.81], [3.1, 5.56, 10.82], [3.1, 9.94, 12.61], [3.1, 8.04, 12.61], [1.55, 7.45, 13.51], [1.55, 5.55, 13.51], [1.55, 9.94, 15.3], [1.55, 8.04, 15.3], [0.0, 7.45, 16.19], [0.0, 5.55, 16.19], [3.1, 9.94, 17.99], [3.1, 8.04, 17.99], [1.55, 7.45, 18.88], [1.55, 5.55, 18.88], [1.54, 9.9, 20.64], [1.56, 8.02, 20.68], [0.02, 7.4, 21.57], [3.09, 5.52, 21.6], [3.06, 9.92, 23.3], [0.06, 8.08, 23.33], [1.64, 7.51, 24.21], [1.49, 5.67, 24.27], [3.1, 14.78, 7.49], [3.1, 13.03, 7.29], [1.55, 12.45, 8.06], [1.55, 10.55, 8.12], [1.55, 14.89, 9.97], [1.55, 13.01, 9.93], [3.1, 12.43, 10.81], [3.1, 10.53, 10.82], [3.1, 14.91, 12.61], [3.1, 13.01, 12.61], [1.55, 12.42, 13.51], [1.55, 10.52, 13.51], [1.55, 14.91, 15.3], [1.55, 13.01, 15.3], [0.0, 12.42, 16.19], [0.0, 10.52, 16.19], [3.1, 14.91, 17.99], [3.1, 13.01, 17.99], [1.55, 12.42, 18.88], [1.55, 10.52, 18.88], [1.54, 0.05, 20.67], [1.54, 13.05, 20.65], [3.1, 12.41, 21.43], [3.08, 10.54, 21.51], [3.06, 14.89, 23.34], [3.1, 12.99, 23.26], [1.55, 12.25, 23.81], [1.49, 10.51, 24.17], [0.94, 3.54, 43.08], [2.49, 2.05, 43.11], [2.49, 2.05, 41.03], [0.94, 3.54, 41.01], [0.94, 0.56, 38.96], [2.49, 2.05, 38.95], [2.49, 2.05, 36.89], [0.94, 0.56, 36.89], [0.94, 3.54, 34.83], [2.49, 2.05, 34.83], [2.49, 2.05, 32.76], [0.94, 3.54, 32.76], [0.91, 3.53, 30.7], [2.47, 2.04, 30.71], [2.42, 2.03, 28.63], [0.86, 3.47, 28.67], [0.74, 3.6, 26.63], [2.11, 2.26, 26.18], [0.94, 0.56, 43.08], [2.49, 13.98, 43.11], [2.49, 13.98, 41.03], [0.94, 0.55, 41.01], [0.94, 12.49, 38.96], [2.49, 13.98, 38.95], [2.49, 13.98, 36.89], [0.94, 12.49, 36.89], [0.94, 0.56, 34.83], [2.49, 13.98, 34.83], [2.49, 13.98, 32.76], [0.94, 0.56, 32.76], [0.95, 0.56, 30.69], [2.52, 14.0, 30.72], [2.57, 14.01, 28.65], [0.96, 0.59, 28.58], [1.17, 0.35, 26.26], [2.65, 13.92, 26.63], [0.94, 12.49, 43.08], [2.49, 11.0, 43.11], [2.49, 11.0, 41.03], [0.94, 12.49, 41.01], [0.94, 9.5, 38.96], [2.49, 11.0, 38.95], [2.49, 11.0, 36.89], [0.94, 9.5, 36.89], [0.94, 12.49, 34.83], [2.49, 11.0, 34.83], [2.49, 11.0, 32.76], [0.94, 12.49, 32.76], [0.98, 12.48, 30.71], [2.52, 10.98, 30.72], [2.56, 10.95, 28.66], [1.03, 12.51, 28.73], [1.04, 12.5, 26.76], [2.66, 11.09, 26.68], [0.94, 9.5, 43.08], [2.49, 8.01, 43.11], [2.49, 8.01, 41.03], [0.94, 9.5, 41.01], [0.94, 6.52, 38.96], [2.49, 8.01, 38.95], [2.49, 8.01, 36.89], [0.94, 6.52, 36.89], [0.94, 9.5, 34.83], [2.49, 8.01, 34.83], [2.49, 8.01, 32.76], [0.94, 9.5, 32.76], [0.95, 9.48, 30.68], [2.48, 8.01, 30.7], [2.44, 8.02, 28.53], [0.97, 9.47, 28.6], [1.14, 9.83, 26.19], [1.8, 7.97, 26.0], [0.94, 6.52, 43.08], [2.49, 5.03, 43.11], [2.49, 5.03, 41.03], [0.94, 6.52, 41.01], [0.94, 3.54, 38.96], [2.49, 5.03, 38.95], [2.49, 5.03, 36.89], [0.94, 3.54, 36.89], [0.94, 6.52, 34.83], [2.49, 5.03, 34.83], [2.49, 5.03, 32.76], [0.94, 6.52, 32.76], [0.92, 6.56, 30.68], [2.46, 5.03, 30.71], [2.45, 5.07, 28.69], [0.89, 6.56, 28.61], [0.94, 6.21, 26.37], [2.47, 4.98, 26.77]], "relaxed_positions_A": [[3.1, 4.84, 7.49], [3.1, 3.09, 7.29], [1.55, 2.5, 8.06], [1.55, 0.6, 8.12], [1.55, 4.95, 9.97], [1.55, 3.06, 9.93], [3.1, 2.49, 10.81], [3.1, 0.59, 10.82], [3.1, 4.96, 12.61], [3.1, 3.07, 12.61], [1.55, 2.48, 13.51], [1.55, 0.58, 13.51], [1.55, 4.96, 15.3], [1.55, 3.07, 15.3], [0.0, 2.48, 16.19], [0.0, 0.58, 16.19], [3.1, 4.96, 17.99], [3.1, 3.07, 17.99], [1.55, 2.48, 18.88], [1.55, 0.58, 18.88], [1.54, 4.96, 20.7], [1.58, 3.06, 20.71], [0.04, 2.51, 21.64], [3.09, 0.6, 21.57], [3.06, 5.01, 23.5], [0.13, 3.05, 23.51], [1.72, 2.31, 24.32], [1.5, 0.47, 24.22], [3.1, 9.81, 7.49], [3.1, 8.06, 7.29], [1.55, 7.48, 8.06], [1.55, 5.58, 8.12], [1.55, 9.92, 9.97], [1.55, 8.04, 9.93], [3.1, 7.46, 10.81], [3.1, 5.56, 10.82], [3.1, 9.94, 12.61], [3.1, 8.04, 12.61], [1.55, 7.45, 13.51], [1.55, 5.55, 13.51], [1.55, 9.94, 15.3], [1.55, 8.04, 15.3], [0.0, 7.45, 16.19], [0.0, 5.55, 16.19], [3.1, 9.94, 17.99], [3.1, 8.04, 17.99], [1.55, 7.45, 18.88], [1.55, 5.55, 18.88], [1.53, 9.9, 20.66], [1.55, 8.02, 20.68], [0.01, 7.41, 21.58], [3.09, 5.52, 21.61], [3.05, 9.93, 23.33], [0.04, 8.08, 23.34], [1.62, 7.5, 24.23], [1.48, 5.66, 24.29], [3.1, 14.78, 7.49], [3.1, 13.03, 7.29], [1.55, 12.45, 8.06], [1.55, 10.55, 8.12], [1.55, 14.89, 9.97], [1.55, 13.01, 9.93], [3.1, 12.43, 10.81], [3.1, 10.53, 10.82], [3.1, 14.91, 12.61], [3.1, 13.01, 12.61], [1.55, 12.42, 13.51], [1.55, 10.52, 13.51], [1.55, 14.91, 15.3], [1.55, 13.01, 15.3], [0.0, 12.42, 16.19], [0.0, 10.52, 16.19], [3.1, 14.91, 17.99], [3.1, 13.01, 17.99], [1.55, 12.42, 18.88], [1.55, 10.52, 18.88], [1.54, 0.05, 20.68], [1.54, 13.04, 20.65], [3.09, 12.42, 21.44], [3.08, 10.54, 21.53], [3.06, 14.9, 23.36], [3.1, 13.0, 23.26], [1.55, 12.28, 23.85], [1.48, 10.53, 24.19], [0.97, 3.55, 43.17], [2.52, 2.05, 43.2], [2.52, 2.06, 41.12], [0.97, 3.55, 41.1], [0.97, 0.56, 39.05], [2.52, 2.05, 39.03], [2.53, 2.06, 36.98], [0.98, 0.56, 36.98], [0.98, 3.55, 34.92], [2.53, 2.06, 34.92], [2.53, 2.06, 32.85], [0.98, 3.55, 32.85], [0.94, 3.54, 30.78], [2.51, 2.05, 30.79], [2.46, 2.04, 28.72], [0.9, 3.48, 28.73], [0.78, 3.62, 26.7], [2.11, 2.27, 26.18], [0.97, 0.56, 43.17], [2.52, 13.99, 43.2], [2.52, 13.99, 41.12], [0.97, 0.56, 41.1], [0.97, 12.5, 39.05], [2.52, 13.99, 39.03], [2.53, 13.99, 36.98], [0.98, 12.5, 36.98], [0.98, 0.56, 34.92], [2.53, 13.99, 34.92], [2.53, 13.99, 32.85], [0.98, 0.56, 32.85], [0.98, 0.57, 30.78], [2.55, 14.02, 30.79], [2.6, 14.02, 28.72], [0.99, 0.6, 28.63], [1.19, 0.35, 26.3], [2.67, 13.92, 26.67], [0.97, 12.5, 43.17], [2.52, 11.0, 43.2], [2.52, 11.0, 41.12], [0.97, 12.5, 41.1], [0.97, 9.51, 39.05], [2.52, 11.0, 39.03], [2.53, 11.0, 36.98], [0.98, 9.51, 36.98], [0.98, 12.5, 34.92], [2.53, 11.0, 34.92], [2.53, 11.0, 32.85], [0.98, 12.5, 32.85], [1.01, 12.49, 30.8], [2.55, 10.99, 30.8], [2.59, 10.95, 28.74], [1.06, 12.52, 28.8], [1.07, 12.5, 26.84], [2.68, 11.09, 26.74], [0.97, 9.51, 43.17], [2.52, 8.02, 43.2], [2.52, 8.02, 41.12], [0.97, 9.51, 41.1], [0.97, 6.53, 39.05], [2.52, 8.02, 39.03], [2.53, 8.02, 36.98], [0.98, 6.53, 36.98], [0.98, 9.51, 34.92], [2.53, 8.02, 34.92], [2.53, 8.02, 32.85], [0.98, 9.51, 32.85], [0.99, 9.5, 30.77], [2.52, 8.02, 30.78], [2.49, 8.03, 28.66], [1.0, 9.48, 28.68], [1.16, 9.84, 26.23], [1.75, 7.98, 25.99], [0.97, 6.53, 43.17], [2.52, 5.04, 43.2], [2.52, 5.04, 41.12], [0.97, 6.53, 41.1], [0.97, 3.55, 39.05], [2.52, 5.04, 39.03], [2.53, 5.04, 36.98], [0.98, 3.55, 36.98], [0.98, 6.53, 34.92], [2.53, 5.04, 34.92], [2.53, 5.04, 32.85], [0.98, 6.53, 32.85], [0.96, 6.56, 30.77], [2.5, 5.04, 30.78], [2.48, 5.08, 28.76], [0.93, 6.57, 28.68], [0.98, 6.22, 26.43], [2.5, 5.0, 26.82]], "largest_force_eV_per_A": 0.066}, "notes_on_the_results": {"warnings": ["The crystals have begun to react or mix, and the values include that. These atoms have lost at least half of their shortest bonds to their own crystal, and are bonded to the other: 1 O of MgO (from Mg to Al)."]}, "run_times": ["structure search with the learned potential PET-MAD and D3 (174 atoms): 198 s on 16 vCPUs (Intel Xeon).", "r²SCAN+rVV10 potentials and edges of a bulk crystal in our DFT code, 2 runs (2 to 4 atoms): 4 to 6 s each on 16 vCPUs (AMD EPYC, Intel Xeon).", "HSE06 band edges of a bulk crystal in our DFT code, 2 runs (2 to 4 atoms): 4 to 8 s each on 16 vCPUs (AMD EPYC, Intel Xeon).", "r²SCAN+rVV10 relaxation of a slab in our DFT code, 3 runs (84 to 174 atoms): 32 to 547 s each on 16 vCPUs (AMD EPYC, Intel Xeon).", "r²SCAN+rVV10 single point of a slab in our DFT code, 3 runs (84 to 174 atoms): 23 to 165 s each on 16 vCPUs (AMD EPYC)."]}